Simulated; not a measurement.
{"series": "Thermal ALD from Ir(acac)(CO)2 and H2", "what_changes": "the film or its face", "about": "These values are gathered from the members' own records, and the series may have further members that aren't given here. A pair of members is compared in the methods that have both. The methods disagree on it if two put it in opposite orders, each by more than any stated margin, and it's otherwise too close to tell if one is within that margin. Signs are counted likewise. A percentage is null where the mean size is within the margin. Agreement between methods doesn't show that they're right.", "quantities": [{"quantity": "the lowest temperature at which the film grows, limited or not, in K", "methods_and_checks": ["Our own mean-field simulations of thermal ALD on one face of the film, every 25 °C from 50 to 650 °C, with rate constants from plane-wave DFT: rev-vdW-DF2's structures and vibrations, and each functional's single points. Doses are 10 Pa of the precursor for 2 s and 100 Pa of each co-reactant for 10 s. optB88-vdW is close kin to rev-vdW-DF2, and RPBE has no dispersion, which can give a molecule a false barrier to landing. The model has only the film's own surface and buries free carbon only where a quantity says so, so it can miss the decomposition that ends a real window. It assumes that by-products never return, so that an uphill cycle can run, that a dose of Si or B limits itself, and that just one layer of a compound film can react in a cycle, and mixes freely. It also assumes that H and a co-reactant's own species don't crowd the precursor's, though in DFT's layers they do. Many windows rest on that, so a note gives rev-vdW-DF2's value with shared crowding where it differs. Each cycle has its own list of steps, whose choice can change a carbon-bearing precursor's growth hundreds of times, and decide whether there is any. A full layer can jam, since a step's products need their whole size in it, which can give a false lack of growth. Growth counts as the film's where it's near its composition, the precursor doesn't go on depositing with its residues, and no one foreign solid stays favoured, with over one atom a nm² of its foreign elements on the face, through all the doses (in unlimited growth, the precursor's) of the last cycle, or of most of the last ones where they swing. One usually is after some dose, so a real film may be impure. Growth doesn't count as self-limited where a longer dose of the precursor, or of a co-reactant with Al or Zn, was found to raise the deposit steeply, to several layers. All four functionals put every checked deposition from a halide, a carbonyl or RuO4 too far uphill, by about half of its enthalpy's mean size, so a lack of growth, or etching, may be false even where they agree. This model missed our pass mark against published processes (70% of each outcome right, and temperatures within 50 K, better than guessing their median and 75% in order). So did an earlier version, whose cases guided its changes. It ran at its own doses, on flat faces, and is fitted to no case, but wasn't built blind to any. Growth counted, self-limited or not, at any temperature that the paper tried, unless one foreign solid stayed favoured. The figures are rev-vdW-DF2's. Its new cases are too few for a pass. Of 6 processes that grew the metal, it grew it in 3, but all of those are just old cases with one more dose. In 6 that grew an oxide or a nitride, it grew no metal, but nothing else either. For 7 precursors, its temperatures of decomposition were a mean 219 K from the published ones (42% of the absolute temperature; +162 K with its sign), or 120 K (23%; +40 K) if their carbon can become graphite, against 85 K for guessing their median. Many of the published ones are only upper bounds, and one is disputed. On the old cases, which are no test of the changes, it grew the metal in 19 of the 24 that did (RPBE in 4, and rev-vdW-DF2 in 2 if every adsorbate crowds every other), and wrongly in 3 of the 11 that didn't. It was off by 78 K (16%; +58 K) in 18 lowest reported temperatures of growth, against 47 K for guessing, and by 267 K (50%; +255 K) in 8 of decomposition, or 126 K (24%; +37 K) with graphite, against 86 K. Temperatures outside 50 to 650 °C count as those ends, and without graphite 9 of the 15 precursors didn't decompose below 650 °C. Most of the processes that grew the metal burn the ligands of Ru, Rh or Ir, and none confirms the model's growth from a chloride, or of a silicide or an aluminide. The model also missed our pass mark on published processes for Co, Cu, Ni, Pt, W and four nitrides, with no silicide or aluminide among them. They were listed beforehand, but the model was then changed after runs on closely related cycles, and a few weren't calculated. In rev-vdW-DF2 it grew the metal in 13 of 15 that did (7 if every adsorbate crowds every other, and 4 in RPBE), though two of those were only a Cu precursor's own decomposition. The count stayed at 13 until more of nitrogen's steps were added, which made it 14, but that came after these results had been seen, so the gain is no test. It grew the metal in just 2 of 12 more that had been set aside as poorer tests. It grew a conducting nitride in 2 of 10 that did, and only from 450 °C. Of 28 that gave an oxide, another nitride or nothing, it wrongly grew the conductor in 11 (4 with that crowding), and nothing in 14. With O₂ or O₃ as the only co-reactant, all 12 processes of Co, Cu, Ni and W really gave oxides, but it gave the metal in 7. It was off by a mean 122 K (23% of the absolute temperature; +89 K with its sign) in 11 lowest reported temperatures of growth, most of all on the nitrides, against 79 K for guessing their median. In 11 temperatures of decomposition, many only bounds and none on Cu or Ni, it was off by 264 K (51%; +264 K), or 135 K (26%; +84 K) with graphite, against 66 K. Those figures count as 650 °C the 2 that didn't grow below that, and the 7 that didn't decompose (1 with graphite)."], "members": [{"member": "Ir(100)", "note": "None up to 923 K in RPBE. With shared crowding, 598 K. The cycles already deposit from 573 K in RPBE (solid C), and only the favouring of that solid keeps this from counting. How much of it would form wasn't calculated. At 300 °C rev-vdW-DF2 favours solid C after Ir(acac)(CO)2, by 1.09 eV an atom. The model keeps such atoms on top, for another dose to remove, so a real film may be less pure, or that solid. The precursor's carbon has no sink in the model's main runs, so any that stays shuts the face, and limits the growth by assumption. A lack of deposition by the precursor alone, or a window's upper end, is therefore no sign that it's stable. In the other limit, if its carbon can also become graphite with no barrier, which may be too easy, the precursor alone first goes on depositing at 175 °C in rev-vdW-DF2. Only bare C atoms and chains become graphite, so any other fragments can jam the face, and delay that by over 100 K.", "rev-vdW-DF2": 448.0, "r²SCAN+rVV10": 448.0, "optB88-vdW": 473.0}, {"member": "Ir(111)", "note": "None up to 923 K in optB88-vdW. With shared crowding, none. The cycles already deposit from 423 K in optB88-vdW (solid C), and only the favouring of that solid keeps this from counting. How much of it would form wasn't calculated. At 150 °C rev-vdW-DF2 favours solid C after Ir(acac)(CO)2, by 0.74 eV an atom. The model keeps such atoms on top, for another dose to remove, so a real film may be less pure, or that solid. The precursor's carbon has no sink in the model's main runs, so any that stays shuts the face, and limits the growth by assumption. A lack of deposition by the precursor alone, or a window's upper end, is therefore no sign that it's stable. In the other limit, if its carbon can also become graphite with no barrier, which may be too easy, the precursor alone first goes on depositing at 175 °C in rev-vdW-DF2. Only bare C atoms and chains become graphite, so any other fragments can jam the face, and delay that by over 100 K.", "rev-vdW-DF2": 423.0, "r²SCAN+rVV10": 448.0, "RPBE": 848.0}, {"member": "Ir(211)", "note": "With shared crowding, 498 K. The cycles already deposit from 423 K in rev-vdW-DF2 (solid C), 448 K in r²SCAN+rVV10 (solid C) and 448 K in optB88-vdW (solid C), and only the favouring of that solid keeps this from counting. How much of it would form wasn't calculated. At 300 °C rev-vdW-DF2 favours solid C after Ir(acac)(CO)2, by 1.12 eV an atom. The model keeps such atoms on top, for another dose to remove, so a real film may be less pure, or that solid. In the model all sites are alike, and each fragment and top has the best place that was found, so on this face every site can act as the step's edge, and the terraces have no paths of their own. As the precursor lands, a ligand already lets go of much of its hold on the metal, so its binding includes that, and its first barriers aren't those of the whole molecule. Whether a search finds such a form is partly chance, and can make similar precursors' binding differ by over 2 eV. The precursor's carbon has no sink in the model's main runs, so any that stays shuts the face, and limits the growth by assumption. A lack of deposition by the precursor alone, or a window's upper end, is therefore no sign that it's stable. Only bare C atoms and chains become graphite, so any other fragments can jam the face, and delay that by over 100 K.", "rev-vdW-DF2": 473.0, "r²SCAN+rVV10": 473.0, "optB88-vdW": 498.0, "RPBE": 373.0}], "agreement": {"margin": 25.0, "all methods but RPBE": {"on_each_member's_sign": {"agree": 3, "disagree": 0}, "on_each_pair's_order": {"agree": 0, "disagree": 0, "too_close_to_tell": 3}}, "all methods": {"on_each_member's_sign": {"agree": 3, "disagree": 0}, "on_each_pair's_order": {"agree": 0, "disagree": 1, "too_close_to_tell": 2}}, "r²SCAN+rVV10 against rev-vdW-DF2": {"on_each_member's_sign": {"agree": 3, "disagree": 0}, "on_each_pair's_order": {"agree": 0, "disagree": 0, "too_close_to_tell": 3}, "mean_difference": 8.33, "mean_absolute_difference_as_percent_of_the_mean_size": 1.9, "mean_absolute_difference_in_changes_between_members_as_percent_of_their_mean_size": 50.0}, "optB88-vdW against rev-vdW-DF2": {"on_each_member's_sign": {"agree": 2, "disagree": 0}, "on_each_pair's_order": {"agree": 0, "disagree": 0, "too_close_to_tell": 1}, "mean_difference": 25.0, "mean_absolute_difference_as_percent_of_the_mean_size": 5.4, "mean_absolute_difference_in_changes_between_members_as_percent_of_their_mean_size": null}, "RPBE against rev-vdW-DF2": {"on_each_member's_sign": {"agree": 2, "disagree": 0}, "on_each_pair's_order": {"agree": 0, "disagree": 1}, "mean_difference": 162.0, "mean_absolute_difference_as_percent_of_the_mean_size": 58.6, "mean_absolute_difference_in_changes_between_members_as_percent_of_their_mean_size": 1050.0}}}, {"quantity": "the lowest temperature at which the precursor by itself goes on depositing its metal, or a carbide, nitride, oxide or phosphide of it, in K", "methods_and_checks": ["Our own mean-field simulations of thermal ALD on one face of the film, every 25 °C from 50 to 650 °C, with rate constants from plane-wave DFT: rev-vdW-DF2's structures and vibrations, and each functional's single points. Doses are 10 Pa of the precursor for 2 s and 100 Pa of each co-reactant for 10 s. optB88-vdW is close kin to rev-vdW-DF2, and RPBE has no dispersion, which can give a molecule a false barrier to landing. The model has only the film's own surface and buries free carbon only where a quantity says so, so it can miss the decomposition that ends a real window. It assumes that by-products never return, so that an uphill cycle can run, that a dose of Si or B limits itself, and that just one layer of a compound film can react in a cycle, and mixes freely. It also assumes that H and a co-reactant's own species don't crowd the precursor's, though in DFT's layers they do. Many windows rest on that, so a note gives rev-vdW-DF2's value with shared crowding where it differs. Each cycle has its own list of steps, whose choice can change a carbon-bearing precursor's growth hundreds of times, and decide whether there is any. A full layer can jam, since a step's products need their whole size in it, which can give a false lack of growth. Growth counts as the film's where it's near its composition, the precursor doesn't go on depositing with its residues, and no one foreign solid stays favoured, with over one atom a nm² of its foreign elements on the face, through all the doses (in unlimited growth, the precursor's) of the last cycle, or of most of the last ones where they swing. One usually is after some dose, so a real film may be impure. Growth doesn't count as self-limited where a longer dose of the precursor, or of a co-reactant with Al or Zn, was found to raise the deposit steeply, to several layers. All four functionals put every checked deposition from a halide, a carbonyl or RuO4 too far uphill, by about half of its enthalpy's mean size, so a lack of growth, or etching, may be false even where they agree. This model missed our pass mark against published processes (70% of each outcome right, and temperatures within 50 K, better than guessing their median and 75% in order). So did an earlier version, whose cases guided its changes. It ran at its own doses, on flat faces, and is fitted to no case, but wasn't built blind to any. Growth counted, self-limited or not, at any temperature that the paper tried, unless one foreign solid stayed favoured. The figures are rev-vdW-DF2's. Its new cases are too few for a pass. Of 6 processes that grew the metal, it grew it in 3, but all of those are just old cases with one more dose. In 6 that grew an oxide or a nitride, it grew no metal, but nothing else either. For 7 precursors, its temperatures of decomposition were a mean 219 K from the published ones (42% of the absolute temperature; +162 K with its sign), or 120 K (23%; +40 K) if their carbon can become graphite, against 85 K for guessing their median. Many of the published ones are only upper bounds, and one is disputed. On the old cases, which are no test of the changes, it grew the metal in 19 of the 24 that did (RPBE in 4, and rev-vdW-DF2 in 2 if every adsorbate crowds every other), and wrongly in 3 of the 11 that didn't. It was off by 78 K (16%; +58 K) in 18 lowest reported temperatures of growth, against 47 K for guessing, and by 267 K (50%; +255 K) in 8 of decomposition, or 126 K (24%; +37 K) with graphite, against 86 K. Temperatures outside 50 to 650 °C count as those ends, and without graphite 9 of the 15 precursors didn't decompose below 650 °C. Most of the processes that grew the metal burn the ligands of Ru, Rh or Ir, and none confirms the model's growth from a chloride, or of a silicide or an aluminide. The model also missed our pass mark on published processes for Co, Cu, Ni, Pt, W and four nitrides, with no silicide or aluminide among them. They were listed beforehand, but the model was then changed after runs on closely related cycles, and a few weren't calculated. In rev-vdW-DF2 it grew the metal in 13 of 15 that did (7 if every adsorbate crowds every other, and 4 in RPBE), though two of those were only a Cu precursor's own decomposition. The count stayed at 13 until more of nitrogen's steps were added, which made it 14, but that came after these results had been seen, so the gain is no test. It grew the metal in just 2 of 12 more that had been set aside as poorer tests. It grew a conducting nitride in 2 of 10 that did, and only from 450 °C. Of 28 that gave an oxide, another nitride or nothing, it wrongly grew the conductor in 11 (4 with that crowding), and nothing in 14. With O₂ or O₃ as the only co-reactant, all 12 processes of Co, Cu, Ni and W really gave oxides, but it gave the metal in 7. It was off by a mean 122 K (23% of the absolute temperature; +89 K with its sign) in 11 lowest reported temperatures of growth, most of all on the nitrides, against 79 K for guessing their median. In 11 temperatures of decomposition, many only bounds and none on Cu or Ni, it was off by 264 K (51%; +264 K), or 135 K (26%; +84 K) with graphite, against 66 K. Those figures count as 650 °C the 2 that didn't grow below that, and the 7 that didn't decompose (1 with graphite)."], "members": [{"member": "Ir(100)", "note": "No temperature can be given in rev-vdW-DF2, r²SCAN+rVV10, optB88-vdW and RPBE. The precursor's carbon has no sink in the model's main runs, so any that stays shuts the face, and limits the growth by assumption. A lack of deposition by the precursor alone, or a window's upper end, is therefore no sign that it's stable. In the other limit, if its carbon can also become graphite with no barrier, which may be too easy, the precursor alone first goes on depositing at 175 °C in rev-vdW-DF2. Only bare C atoms and chains become graphite, so any other fragments can jam the face, and delay that by over 100 K."}, {"member": "Ir(111)", "note": "No temperature can be given in RPBE. The precursor's carbon has no sink in the model's main runs, so any that stays shuts the face, and limits the growth by assumption. A lack of deposition by the precursor alone, or a window's upper end, is therefore no sign that it's stable. In the other limit, if its carbon can also become graphite with no barrier, which may be too easy, the precursor alone first goes on depositing at 175 °C in rev-vdW-DF2. Only bare C atoms and chains become graphite, so any other fragments can jam the face, and delay that by over 100 K.", "rev-vdW-DF2": 573.0, "r²SCAN+rVV10": 598.0, "optB88-vdW": 573.0}, {"member": "Ir(211)", "note": "No temperature can be given in RPBE. With shared crowding, 648 K. In the model all sites are alike, and each fragment and top has the best place that was found, so on this face every site can act as the step's edge, and the terraces have no paths of their own. As the precursor lands, a ligand already lets go of much of its hold on the metal, so its binding includes that, and its first barriers aren't those of the whole molecule. Whether a search finds such a form is partly chance, and can make similar precursors' binding differ by over 2 eV. The precursor's carbon has no sink in the model's main runs, so any that stays shuts the face, and limits the growth by assumption. A lack of deposition by the precursor alone, or a window's upper end, is therefore no sign that it's stable. Only bare C atoms and chains become graphite, so any other fragments can jam the face, and delay that by over 100 K.", "rev-vdW-DF2": 898.0, "r²SCAN+rVV10": 823.0, "optB88-vdW": 523.0}], "agreement": {"margin": 25.0, "all methods": {"on_each_member's_sign": {"agree": 2, "disagree": 0}, "on_each_pair's_order": {"agree": 0, "disagree": 1}}, "r²SCAN+rVV10 against rev-vdW-DF2": {"on_each_member's_sign": {"agree": 2, "disagree": 0}, "on_each_pair's_order": {"agree": 1, "disagree": 0}, "mean_difference": -25.0, "mean_absolute_difference_as_percent_of_the_mean_size": 6.8, "mean_absolute_difference_in_changes_between_members_as_percent_of_their_mean_size": 30.8}, "optB88-vdW against rev-vdW-DF2": {"on_each_member's_sign": {"agree": 2, "disagree": 0}, "on_each_pair's_order": {"agree": 0, "disagree": 1}, "mean_difference": -188.0, "mean_absolute_difference_as_percent_of_the_mean_size": 25.5, "mean_absolute_difference_in_changes_between_members_as_percent_of_their_mean_size": 115.4}}}, {"quantity": "the lowest temperature at which one dose of the precursor by itself leaves a C atom a nm² in broken ligands, in K", "methods_and_checks": ["Our own mean-field simulations of thermal ALD on one face of the film, every 25 °C from 50 to 650 °C, with rate constants from plane-wave DFT: rev-vdW-DF2's structures and vibrations, and each functional's single points. Doses are 10 Pa of the precursor for 2 s and 100 Pa of each co-reactant for 10 s. optB88-vdW is close kin to rev-vdW-DF2, and RPBE has no dispersion, which can give a molecule a false barrier to landing. The model has only the film's own surface and buries free carbon only where a quantity says so, so it can miss the decomposition that ends a real window. It assumes that by-products never return, so that an uphill cycle can run, that a dose of Si or B limits itself, and that just one layer of a compound film can react in a cycle, and mixes freely. It also assumes that H and a co-reactant's own species don't crowd the precursor's, though in DFT's layers they do. Many windows rest on that, so a note gives rev-vdW-DF2's value with shared crowding where it differs. Each cycle has its own list of steps, whose choice can change a carbon-bearing precursor's growth hundreds of times, and decide whether there is any. A full layer can jam, since a step's products need their whole size in it, which can give a false lack of growth. Growth counts as the film's where it's near its composition, the precursor doesn't go on depositing with its residues, and no one foreign solid stays favoured, with over one atom a nm² of its foreign elements on the face, through all the doses (in unlimited growth, the precursor's) of the last cycle, or of most of the last ones where they swing. One usually is after some dose, so a real film may be impure. Growth doesn't count as self-limited where a longer dose of the precursor, or of a co-reactant with Al or Zn, was found to raise the deposit steeply, to several layers. All four functionals put every checked deposition from a halide, a carbonyl or RuO4 too far uphill, by about half of its enthalpy's mean size, so a lack of growth, or etching, may be false even where they agree. This model missed our pass mark against published processes (70% of each outcome right, and temperatures within 50 K, better than guessing their median and 75% in order). So did an earlier version, whose cases guided its changes. It ran at its own doses, on flat faces, and is fitted to no case, but wasn't built blind to any. Growth counted, self-limited or not, at any temperature that the paper tried, unless one foreign solid stayed favoured. The figures are rev-vdW-DF2's. Its new cases are too few for a pass. Of 6 processes that grew the metal, it grew it in 3, but all of those are just old cases with one more dose. In 6 that grew an oxide or a nitride, it grew no metal, but nothing else either. For 7 precursors, its temperatures of decomposition were a mean 219 K from the published ones (42% of the absolute temperature; +162 K with its sign), or 120 K (23%; +40 K) if their carbon can become graphite, against 85 K for guessing their median. Many of the published ones are only upper bounds, and one is disputed. On the old cases, which are no test of the changes, it grew the metal in 19 of the 24 that did (RPBE in 4, and rev-vdW-DF2 in 2 if every adsorbate crowds every other), and wrongly in 3 of the 11 that didn't. It was off by 78 K (16%; +58 K) in 18 lowest reported temperatures of growth, against 47 K for guessing, and by 267 K (50%; +255 K) in 8 of decomposition, or 126 K (24%; +37 K) with graphite, against 86 K. Temperatures outside 50 to 650 °C count as those ends, and without graphite 9 of the 15 precursors didn't decompose below 650 °C. Most of the processes that grew the metal burn the ligands of Ru, Rh or Ir, and none confirms the model's growth from a chloride, or of a silicide or an aluminide. The model also missed our pass mark on published processes for Co, Cu, Ni, Pt, W and four nitrides, with no silicide or aluminide among them. They were listed beforehand, but the model was then changed after runs on closely related cycles, and a few weren't calculated. In rev-vdW-DF2 it grew the metal in 13 of 15 that did (7 if every adsorbate crowds every other, and 4 in RPBE), though two of those were only a Cu precursor's own decomposition. The count stayed at 13 until more of nitrogen's steps were added, which made it 14, but that came after these results had been seen, so the gain is no test. It grew the metal in just 2 of 12 more that had been set aside as poorer tests. It grew a conducting nitride in 2 of 10 that did, and only from 450 °C. Of 28 that gave an oxide, another nitride or nothing, it wrongly grew the conductor in 11 (4 with that crowding), and nothing in 14. With O₂ or O₃ as the only co-reactant, all 12 processes of Co, Cu, Ni and W really gave oxides, but it gave the metal in 7. It was off by a mean 122 K (23% of the absolute temperature; +89 K with its sign) in 11 lowest reported temperatures of growth, most of all on the nitrides, against 79 K for guessing their median. In 11 temperatures of decomposition, many only bounds and none on Cu or Ni, it was off by 264 K (51%; +264 K), or 135 K (26%; +84 K) with graphite, against 66 K. Those figures count as 650 °C the 2 that didn't grow below that, and the 7 that didn't decompose (1 with graphite)."], "members": [{"member": "Ir(100)", "note": "Perhaps lower in rev-vdW-DF2, r²SCAN+rVV10, optB88-vdW and RPBE. The precursor's carbon has no sink in the model's main runs, so any that stays shuts the face, and limits the growth by assumption. A lack of deposition by the precursor alone, or a window's upper end, is therefore no sign that it's stable. In the other limit, if its carbon can also become graphite with no barrier, which may be too easy, the precursor alone first goes on depositing at 175 °C in rev-vdW-DF2. Only bare C atoms and chains become graphite, so any other fragments can jam the face, and delay that by over 100 K.", "rev-vdW-DF2": 323.0, "r²SCAN+rVV10": 323.0, "optB88-vdW": 323.0, "RPBE": 323.0}, {"member": "Ir(111)", "note": "None up to 923 K in RPBE. Perhaps lower in rev-vdW-DF2, r²SCAN+rVV10 and optB88-vdW. The precursor's carbon has no sink in the model's main runs, so any that stays shuts the face, and limits the growth by assumption. A lack of deposition by the precursor alone, or a window's upper end, is therefore no sign that it's stable. In the other limit, if its carbon can also become graphite with no barrier, which may be too easy, the precursor alone first goes on depositing at 175 °C in rev-vdW-DF2. Only bare C atoms and chains become graphite, so any other fragments can jam the face, and delay that by over 100 K.", "rev-vdW-DF2": 323.0, "r²SCAN+rVV10": 323.0, "optB88-vdW": 323.0}, {"member": "Ir(211)", "note": "Perhaps lower in rev-vdW-DF2, r²SCAN+rVV10, optB88-vdW and RPBE. In the model all sites are alike, and each fragment and top has the best place that was found, so on this face every site can act as the step's edge, and the terraces have no paths of their own. As the precursor lands, a ligand already lets go of much of its hold on the metal, so its binding includes that, and its first barriers aren't those of the whole molecule. Whether a search finds such a form is partly chance, and can make similar precursors' binding differ by over 2 eV. The precursor's carbon has no sink in the model's main runs, so any that stays shuts the face, and limits the growth by assumption. A lack of deposition by the precursor alone, or a window's upper end, is therefore no sign that it's stable. Only bare C atoms and chains become graphite, so any other fragments can jam the face, and delay that by over 100 K.", "rev-vdW-DF2": 323.0, "r²SCAN+rVV10": 323.0, "optB88-vdW": 323.0, "RPBE": 323.0}], "agreement": {"margin": 25.0, "all methods but RPBE": {"on_each_member's_sign": {"agree": 3, "disagree": 0}, "on_each_pair's_order": {"agree": 0, "disagree": 0, "too_close_to_tell": 3}}, "all methods": {"on_each_member's_sign": {"agree": 3, "disagree": 0}, "on_each_pair's_order": {"agree": 0, "disagree": 0, "too_close_to_tell": 3}}, "r²SCAN+rVV10 against rev-vdW-DF2": {"on_each_member's_sign": {"agree": 3, "disagree": 0}, "on_each_pair's_order": {"agree": 0, "disagree": 0, "too_close_to_tell": 3}, "mean_difference": 0.0, "mean_absolute_difference_as_percent_of_the_mean_size": 0.0, "mean_absolute_difference_in_changes_between_members_as_percent_of_their_mean_size": null}, "optB88-vdW against rev-vdW-DF2": {"on_each_member's_sign": {"agree": 3, "disagree": 0}, "on_each_pair's_order": {"agree": 0, "disagree": 0, "too_close_to_tell": 3}, "mean_difference": 0.0, "mean_absolute_difference_as_percent_of_the_mean_size": 0.0, "mean_absolute_difference_in_changes_between_members_as_percent_of_their_mean_size": null}, "RPBE against rev-vdW-DF2": {"on_each_member's_sign": {"agree": 2, "disagree": 0}, "on_each_pair's_order": {"agree": 0, "disagree": 0, "too_close_to_tell": 1}, "mean_difference": 0.0, "mean_absolute_difference_as_percent_of_the_mean_size": 0.0, "mean_absolute_difference_in_changes_between_members_as_percent_of_their_mean_size": null}}}, {"quantity": "the lowest temperature at which the precursor by itself goes on depositing if its carbon can also become graphite with no barrier, in K", "methods_and_checks": ["Our own mean-field simulations of thermal ALD on one face of the film, every 25 °C from 50 to 650 °C, with rate constants from plane-wave DFT: rev-vdW-DF2's structures and vibrations, and each functional's single points. Doses are 10 Pa of the precursor for 2 s and 100 Pa of each co-reactant for 10 s. optB88-vdW is close kin to rev-vdW-DF2, and RPBE has no dispersion, which can give a molecule a false barrier to landing. The model has only the film's own surface and buries free carbon only where a quantity says so, so it can miss the decomposition that ends a real window. It assumes that by-products never return, so that an uphill cycle can run, that a dose of Si or B limits itself, and that just one layer of a compound film can react in a cycle, and mixes freely. It also assumes that H and a co-reactant's own species don't crowd the precursor's, though in DFT's layers they do. Many windows rest on that, so a note gives rev-vdW-DF2's value with shared crowding where it differs. Each cycle has its own list of steps, whose choice can change a carbon-bearing precursor's growth hundreds of times, and decide whether there is any. A full layer can jam, since a step's products need their whole size in it, which can give a false lack of growth. Growth counts as the film's where it's near its composition, the precursor doesn't go on depositing with its residues, and no one foreign solid stays favoured, with over one atom a nm² of its foreign elements on the face, through all the doses (in unlimited growth, the precursor's) of the last cycle, or of most of the last ones where they swing. One usually is after some dose, so a real film may be impure. Growth doesn't count as self-limited where a longer dose of the precursor, or of a co-reactant with Al or Zn, was found to raise the deposit steeply, to several layers. All four functionals put every checked deposition from a halide, a carbonyl or RuO4 too far uphill, by about half of its enthalpy's mean size, so a lack of growth, or etching, may be false even where they agree. This model missed our pass mark against published processes (70% of each outcome right, and temperatures within 50 K, better than guessing their median and 75% in order). So did an earlier version, whose cases guided its changes. It ran at its own doses, on flat faces, and is fitted to no case, but wasn't built blind to any. Growth counted, self-limited or not, at any temperature that the paper tried, unless one foreign solid stayed favoured. The figures are rev-vdW-DF2's. Its new cases are too few for a pass. Of 6 processes that grew the metal, it grew it in 3, but all of those are just old cases with one more dose. In 6 that grew an oxide or a nitride, it grew no metal, but nothing else either. For 7 precursors, its temperatures of decomposition were a mean 219 K from the published ones (42% of the absolute temperature; +162 K with its sign), or 120 K (23%; +40 K) if their carbon can become graphite, against 85 K for guessing their median. Many of the published ones are only upper bounds, and one is disputed. On the old cases, which are no test of the changes, it grew the metal in 19 of the 24 that did (RPBE in 4, and rev-vdW-DF2 in 2 if every adsorbate crowds every other), and wrongly in 3 of the 11 that didn't. It was off by 78 K (16%; +58 K) in 18 lowest reported temperatures of growth, against 47 K for guessing, and by 267 K (50%; +255 K) in 8 of decomposition, or 126 K (24%; +37 K) with graphite, against 86 K. Temperatures outside 50 to 650 °C count as those ends, and without graphite 9 of the 15 precursors didn't decompose below 650 °C. Most of the processes that grew the metal burn the ligands of Ru, Rh or Ir, and none confirms the model's growth from a chloride, or of a silicide or an aluminide. The model also missed our pass mark on published processes for Co, Cu, Ni, Pt, W and four nitrides, with no silicide or aluminide among them. They were listed beforehand, but the model was then changed after runs on closely related cycles, and a few weren't calculated. In rev-vdW-DF2 it grew the metal in 13 of 15 that did (7 if every adsorbate crowds every other, and 4 in RPBE), though two of those were only a Cu precursor's own decomposition. The count stayed at 13 until more of nitrogen's steps were added, which made it 14, but that came after these results had been seen, so the gain is no test. It grew the metal in just 2 of 12 more that had been set aside as poorer tests. It grew a conducting nitride in 2 of 10 that did, and only from 450 °C. Of 28 that gave an oxide, another nitride or nothing, it wrongly grew the conductor in 11 (4 with that crowding), and nothing in 14. With O₂ or O₃ as the only co-reactant, all 12 processes of Co, Cu, Ni and W really gave oxides, but it gave the metal in 7. It was off by a mean 122 K (23% of the absolute temperature; +89 K with its sign) in 11 lowest reported temperatures of growth, most of all on the nitrides, against 79 K for guessing their median. In 11 temperatures of decomposition, many only bounds and none on Cu or Ni, it was off by 264 K (51%; +264 K), or 135 K (26%; +84 K) with graphite, against 66 K. Those figures count as 650 °C the 2 that didn't grow below that, and the 7 that didn't decompose (1 with graphite)."], "members": [{"member": "Ir(100)", "note": "With shared crowding, 473 K. The precursor's carbon has no sink in the model's main runs, so any that stays shuts the face, and limits the growth by assumption. A lack of deposition by the precursor alone, or a window's upper end, is therefore no sign that it's stable. In the other limit, if its carbon can also become graphite with no barrier, which may be too easy, the precursor alone first goes on depositing at 175 °C in rev-vdW-DF2. Only bare C atoms and chains become graphite, so any other fragments can jam the face, and delay that by over 100 K.", "rev-vdW-DF2": 448.0, "r²SCAN+rVV10": 448.0, "optB88-vdW": 473.0, "RPBE": 448.0}, {"member": "Ir(111)", "note": "The precursor's carbon has no sink in the model's main runs, so any that stays shuts the face, and limits the growth by assumption. A lack of deposition by the precursor alone, or a window's upper end, is therefore no sign that it's stable. In the other limit, if its carbon can also become graphite with no barrier, which may be too easy, the precursor alone first goes on depositing at 175 °C in rev-vdW-DF2. Only bare C atoms and chains become graphite, so any other fragments can jam the face, and delay that by over 100 K.", "rev-vdW-DF2": 448.0, "r²SCAN+rVV10": 473.0, "optB88-vdW": 448.0, "RPBE": 523.0}, {"member": "Ir(211)", "note": "In the model all sites are alike, and each fragment and top has the best place that was found, so on this face every site can act as the step's edge, and the terraces have no paths of their own. As the precursor lands, a ligand already lets go of much of its hold on the metal, so its binding includes that, and its first barriers aren't those of the whole molecule. Whether a search finds such a form is partly chance, and can make similar precursors' binding differ by over 2 eV. The precursor's carbon has no sink in the model's main runs, so any that stays shuts the face, and limits the growth by assumption. A lack of deposition by the precursor alone, or a window's upper end, is therefore no sign that it's stable. Only bare C atoms and chains become graphite, so any other fragments can jam the face, and delay that by over 100 K.", "rev-vdW-DF2": 473.0, "r²SCAN+rVV10": 498.0, "optB88-vdW": 498.0, "RPBE": 448.0}], "agreement": {"margin": 25.0, "all methods but RPBE": {"on_each_member's_sign": {"agree": 3, "disagree": 0}, "on_each_pair's_order": {"agree": 0, "disagree": 0, "too_close_to_tell": 3}}, "all methods": {"on_each_member's_sign": {"agree": 3, "disagree": 0}, "on_each_pair's_order": {"agree": 0, "disagree": 1, "too_close_to_tell": 2}}, "r²SCAN+rVV10 against rev-vdW-DF2": {"on_each_member's_sign": {"agree": 3, "disagree": 0}, "on_each_pair's_order": {"agree": 0, "disagree": 0, "too_close_to_tell": 3}, "mean_difference": 16.7, "mean_absolute_difference_as_percent_of_the_mean_size": 3.7, "mean_absolute_difference_in_changes_between_members_as_percent_of_their_mean_size": null}, "optB88-vdW against rev-vdW-DF2": {"on_each_member's_sign": {"agree": 3, "disagree": 0}, "on_each_pair's_order": {"agree": 0, "disagree": 0, "too_close_to_tell": 3}, "mean_difference": 16.7, "mean_absolute_difference_as_percent_of_the_mean_size": 3.7, "mean_absolute_difference_in_changes_between_members_as_percent_of_their_mean_size": null}, "RPBE against rev-vdW-DF2": {"on_each_member's_sign": {"agree": 3, "disagree": 0}, "on_each_pair's_order": {"agree": 0, "disagree": 0, "too_close_to_tell": 3}, "mean_difference": 16.7, "mean_absolute_difference_as_percent_of_the_mean_size": 7.3, "mean_absolute_difference_in_changes_between_members_as_percent_of_their_mean_size": null}}}, {"quantity": "the width of the film's window of self-limited growth up to 400 °C, in K (25 for each temperature in it)", "methods_and_checks": ["Our own mean-field simulations of thermal ALD on one face of the film, every 25 °C from 50 to 650 °C, with rate constants from plane-wave DFT: rev-vdW-DF2's structures and vibrations, and each functional's single points. Doses are 10 Pa of the precursor for 2 s and 100 Pa of each co-reactant for 10 s. optB88-vdW is close kin to rev-vdW-DF2, and RPBE has no dispersion, which can give a molecule a false barrier to landing. The model has only the film's own surface and buries free carbon only where a quantity says so, so it can miss the decomposition that ends a real window. It assumes that by-products never return, so that an uphill cycle can run, that a dose of Si or B limits itself, and that just one layer of a compound film can react in a cycle, and mixes freely. It also assumes that H and a co-reactant's own species don't crowd the precursor's, though in DFT's layers they do. Many windows rest on that, so a note gives rev-vdW-DF2's value with shared crowding where it differs. Each cycle has its own list of steps, whose choice can change a carbon-bearing precursor's growth hundreds of times, and decide whether there is any. A full layer can jam, since a step's products need their whole size in it, which can give a false lack of growth. Growth counts as the film's where it's near its composition, the precursor doesn't go on depositing with its residues, and no one foreign solid stays favoured, with over one atom a nm² of its foreign elements on the face, through all the doses (in unlimited growth, the precursor's) of the last cycle, or of most of the last ones where they swing. One usually is after some dose, so a real film may be impure. Growth doesn't count as self-limited where a longer dose of the precursor, or of a co-reactant with Al or Zn, was found to raise the deposit steeply, to several layers. All four functionals put every checked deposition from a halide, a carbonyl or RuO4 too far uphill, by about half of its enthalpy's mean size, so a lack of growth, or etching, may be false even where they agree. This model missed our pass mark against published processes (70% of each outcome right, and temperatures within 50 K, better than guessing their median and 75% in order). So did an earlier version, whose cases guided its changes. It ran at its own doses, on flat faces, and is fitted to no case, but wasn't built blind to any. Growth counted, self-limited or not, at any temperature that the paper tried, unless one foreign solid stayed favoured. The figures are rev-vdW-DF2's. Its new cases are too few for a pass. Of 6 processes that grew the metal, it grew it in 3, but all of those are just old cases with one more dose. In 6 that grew an oxide or a nitride, it grew no metal, but nothing else either. For 7 precursors, its temperatures of decomposition were a mean 219 K from the published ones (42% of the absolute temperature; +162 K with its sign), or 120 K (23%; +40 K) if their carbon can become graphite, against 85 K for guessing their median. Many of the published ones are only upper bounds, and one is disputed. On the old cases, which are no test of the changes, it grew the metal in 19 of the 24 that did (RPBE in 4, and rev-vdW-DF2 in 2 if every adsorbate crowds every other), and wrongly in 3 of the 11 that didn't. It was off by 78 K (16%; +58 K) in 18 lowest reported temperatures of growth, against 47 K for guessing, and by 267 K (50%; +255 K) in 8 of decomposition, or 126 K (24%; +37 K) with graphite, against 86 K. Temperatures outside 50 to 650 °C count as those ends, and without graphite 9 of the 15 precursors didn't decompose below 650 °C. Most of the processes that grew the metal burn the ligands of Ru, Rh or Ir, and none confirms the model's growth from a chloride, or of a silicide or an aluminide. The model also missed our pass mark on published processes for Co, Cu, Ni, Pt, W and four nitrides, with no silicide or aluminide among them. They were listed beforehand, but the model was then changed after runs on closely related cycles, and a few weren't calculated. In rev-vdW-DF2 it grew the metal in 13 of 15 that did (7 if every adsorbate crowds every other, and 4 in RPBE), though two of those were only a Cu precursor's own decomposition. The count stayed at 13 until more of nitrogen's steps were added, which made it 14, but that came after these results had been seen, so the gain is no test. It grew the metal in just 2 of 12 more that had been set aside as poorer tests. It grew a conducting nitride in 2 of 10 that did, and only from 450 °C. Of 28 that gave an oxide, another nitride or nothing, it wrongly grew the conductor in 11 (4 with that crowding), and nothing in 14. With O₂ or O₃ as the only co-reactant, all 12 processes of Co, Cu, Ni and W really gave oxides, but it gave the metal in 7. It was off by a mean 122 K (23% of the absolute temperature; +89 K with its sign) in 11 lowest reported temperatures of growth, most of all on the nitrides, against 79 K for guessing their median. In 11 temperatures of decomposition, many only bounds and none on Cu or Ni, it was off by 264 K (51%; +264 K), or 135 K (26%; +84 K) with graphite, against 66 K. Those figures count as 650 °C the 2 that didn't grow below that, and the 7 that didn't decompose (1 with graphite)."], "members": [{"member": "Ir(100)", "note": "With shared crowding, 100 K. The precursor's own deposition leaves 0 K of rev-vdW-DF2's window if its carbon can also become graphite with no barrier. At 300 °C rev-vdW-DF2 favours solid C after Ir(acac)(CO)2, by 1.09 eV an atom. The model keeps such atoms on top, for another dose to remove, so a real film may be less pure, or that solid. The precursor's carbon has no sink in the model's main runs, so any that stays shuts the face, and limits the growth by assumption. A lack of deposition by the precursor alone, or a window's upper end, is therefore no sign that it's stable. In the other limit, if its carbon can also become graphite with no barrier, which may be too easy, the precursor alone first goes on depositing at 175 °C in rev-vdW-DF2. Only bare C atoms and chains become graphite, so any other fragments can jam the face, and delay that by over 100 K.", "rev-vdW-DF2": 250.0, "r²SCAN+rVV10": 250.0, "optB88-vdW": 225.0, "RPBE": 0.0}, {"member": "Ir(111)", "note": "With shared crowding, 0 K. At 150 °C rev-vdW-DF2 favours solid C after Ir(acac)(CO)2, by 0.74 eV an atom. The model keeps such atoms on top, for another dose to remove, so a real film may be less pure, or that solid. The precursor's carbon has no sink in the model's main runs, so any that stays shuts the face, and limits the growth by assumption. A lack of deposition by the precursor alone, or a window's upper end, is therefore no sign that it's stable. In the other limit, if its carbon can also become graphite with no barrier, which may be too easy, the precursor alone first goes on depositing at 175 °C in rev-vdW-DF2. Only bare C atoms and chains become graphite, so any other fragments can jam the face, and delay that by over 100 K.", "rev-vdW-DF2": 25.0, "optB88-vdW": 0.0, "RPBE": 0.0}, {"member": "Ir(211)", "note": "The precursor's own deposition leaves 0 K of rev-vdW-DF2's window if its carbon can also become graphite with no barrier. At 300 °C rev-vdW-DF2 favours solid C after Ir(acac)(CO)2, by 1.12 eV an atom. The model keeps such atoms on top, for another dose to remove, so a real film may be less pure, or that solid. In the model all sites are alike, and each fragment and top has the best place that was found, so on this face every site can act as the step's edge, and the terraces have no paths of their own. As the precursor lands, a ligand already lets go of much of its hold on the metal, so its binding includes that, and its first barriers aren't those of the whole molecule. Whether a search finds such a form is partly chance, and can make similar precursors' binding differ by over 2 eV. The precursor's carbon has no sink in the model's main runs, so any that stays shuts the face, and limits the growth by assumption. A lack of deposition by the precursor alone, or a window's upper end, is therefore no sign that it's stable. Only bare C atoms and chains become graphite, so any other fragments can jam the face, and delay that by over 100 K.", "rev-vdW-DF2": 225.0, "r²SCAN+rVV10": 225.0, "optB88-vdW": 75.0, "RPBE": 325.0}]}]}